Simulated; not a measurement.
{"material": "Li2Pd", "structure_type": "space group P6/mmm", "space_group": "P6/mmm (191)", "method": "Plane-wave PAW DFT, on a perfect, fully ordered crystal. r²SCAN, PBEsol and RPBE each relaxed it at 0 K within its space group, and searched its primitive cell for a lower electronic or magnetic state. Each keeps its own lattice. The main method is r²SCAN, whose lattice and moments any further method takes, with no such search. Spin–orbit coupling is left out unless it's named. The values are thermal means at 295 K over the interpolated bands' Fermi surface, of both spins. ρλ is the resistivity times the mean free path if every state has the same path, and at equal specularity and reflection a lower one usually means that walls and grain boundaries cost less. Its mean is that of the mean conductivity. The ballistic conductance is per area of the named plane. Sheets are counted in the double-zone scheme where the space group sticks bands together. These values have no lab check of their own.", "conventional_cell_by_method": {"r²SCAN": {"a_A": 4.2259, "c_A": 2.6814}, "PBEsol": {"a_A": 4.1987, "c_A": 2.6661}, "RPBE": {"a_A": 4.3122, "c_A": 2.7453}}, "primitive_cell_in_r²SCAN": {"vectors_A": [[4.2259, 0.0, 0.0], [-2.1129, 3.6597, 0.0], [0.0, 0.0, 2.6814]], "fractional_sites": [["Li", 0.3333, 0.6667, 0.0], ["Li", 0.6667, 0.3333, 0.0], ["Pd", 0.0, 0.0, 0.5]]}, "doubts": ["Some of these results are doubtful; see the notes after them."], "by_method": {"r²SCAN": {"rho_lambda_1e-16_ohm_m2": {"along a": 20.3, "along c": 7.33, "mean": 12.8}, "ballistic_conductance_1e15_S_m2": {"(0001)": 0.829, "(10-10)": 0.414, "(11-20)": 0.4, "(10-11)": 0.715, "mean over all planes": 0.588}, "area_of_both_spins_per_A2": 24.0, "mean_speed_1e5_m_s": 9.57, "states_per_eV_and_atom": 0.226}, "PBEsol": {"rho_lambda_1e-16_ohm_m2": {"along a": 20.3, "along c": 7.19, "mean": 12.6}, "ballistic_conductance_1e15_S_m2": {"(0001)": 0.844, "(10-10)": 0.414, "(11-20)": 0.4, "(10-11)": 0.725, "mean over all planes": 0.594}, "area_of_both_spins_per_A2": 24.2, "mean_speed_1e5_m_s": 8.98, "states_per_eV_and_atom": 0.24}, "RPBE": {"rho_lambda_1e-16_ohm_m2": {"along a": 21.0, "along c": 7.7, "mean": 13.3}, "ballistic_conductance_1e15_S_m2": {"(0001)": 0.791, "(10-10)": 0.402, "(11-20)": 0.388, "(10-11)": 0.684, "mean over all planes": 0.563}, "area_of_both_spins_per_A2": 23.0, "mean_speed_1e5_m_s": 8.86, "states_per_eV_and_atom": 0.249}, "r²SCAN with spin–orbit coupling": {"rho_lambda_1e-16_ohm_m2": {"along a": 20.4, "along c": 7.33, "mean": 12.8}, "ballistic_conductance_1e15_S_m2": {"(0001)": 0.829, "(10-10)": 0.412, "(11-20)": 0.398, "(10-11)": 0.715, "mean over all planes": 0.586}, "area_of_both_spins_per_A2": 23.9, "mean_speed_1e5_m_s": 9.52, "states_per_eV_and_atom": 0.227}, "LAK": {"rho_lambda_1e-16_ohm_m2": {"along a": 19.3, "along c": 7.37, "mean": 12.5}, "ballistic_conductance_1e15_S_m2": {"(0001)": 0.833, "(10-10)": 0.433, "(11-20)": 0.418, "(10-11)": 0.721, "mean over all planes": 0.598}, "area_of_both_spins_per_A2": 24.4, "mean_speed_1e5_m_s": 9.63, "states_per_eV_and_atom": 0.228}, "TASK": {"rho_lambda_1e-16_ohm_m2": {"along a": 21.0, "along c": 7.29, "mean": 12.9}, "ballistic_conductance_1e15_S_m2": {"(0001)": 0.828, "(10-10)": 0.402, "(11-20)": 0.388, "(10-11)": 0.713, "mean over all planes": 0.581}, "area_of_both_spins_per_A2": 23.7, "mean_speed_1e5_m_s": 10.7, "states_per_eV_and_atom": 0.2}, "HSE06": {"rho_lambda_1e-16_ohm_m2": {"along a": 19.4, "along c": 7.44, "mean": 12.6}, "ballistic_conductance_1e15_S_m2": {"(0001)": 0.823, "(10-10)": 0.435, "(11-20)": 0.419, "(10-11)": 0.716, "mean over all planes": 0.594}, "area_of_both_spins_per_A2": 24.2, "mean_speed_1e5_m_s": 10.8, "states_per_eV_and_atom": 0.2}}, "mean_rho_lambda": {"range_across_methods_as_percent_of_their_mean": 6.1, "over_copper's_in_the_same_functional": {"r²SCAN": 1.94, "PBEsol": 1.93, "RPBE": 1.92, "r²SCAN with spin–orbit coupling": 1.94, "LAK": 1.9, "TASK": 1.97, "HSE06": 1.92}}, "sheets_in_r²SCAN_at_0_K_with_at_least_1_percent_of_the_area": [{"copies": 1, "form": "open", "percent_of_the_area": 50.0, "mean_speed_1e5_m_s": 8.53}, {"copies": 2, "form": "open", "percent_of_the_area": 43.0, "mean_speed_1e5_m_s": 11.1}, {"copies": 2, "form": "closed, around electrons", "percent_of_the_area": 6.7, "mean_speed_1e5_m_s": 6.84}], "percent_of_the_projected_states_within_0.1_eV_of_the_Fermi_level_in_r²SCAN": {"Li s": 48, "Li p": 6, "Pd s": 17, "Pd p": 5, "Pd d": 25}, "notes_on_the_results": {"doubts": ["In r²SCAN, PBEsol, RPBE and r²SCAN with spin–orbit coupling the program warned that its phonons hadn't converged with their meshes.", "Its lattice has imaginary harmonic phonons at 295 K in r²SCAN, PBEsol, RPBE and r²SCAN with spin–orbit coupling, of up to 14i meV. Whether the real crystal keeps this structure wasn't calculated."]}, "run_times": ["r²SCAN relaxation of the crystal, with a search for lower electronic states, in the DFT code (3 atoms): 25 s on 32 vCPUs (Intel Xeon).", "PBEsol relaxation of the crystal, with a search for lower electronic states, in the DFT code (3 atoms): 28 s on 32 vCPUs (AMD EPYC 9755).", "RPBE relaxation of the crystal, with a search for lower electronic states, in the DFT code (3 atoms): 16 s on 32 vCPUs (AMD EPYC).", "r²SCAN Fermi surface, in the DFT code (3 atoms): 8 s on 16 vCPUs (Intel Xeon 6975P-C).", "PBEsol Fermi surface, in the DFT code (3 atoms): 8 s on 16 vCPUs (Intel Xeon 6975P-C).", "RPBE Fermi surface, in the DFT code (3 atoms): 7 s on 16 vCPUs (AMD EPYC 9755).", "r²SCAN with spin–orbit coupling Fermi surface, in the DFT code (3 atoms): 12 s on 16 vCPUs (AMD EPYC 9755).", "LAK Fermi surface, in the DFT code (3 atoms): 9 s on 16 vCPUs (Intel Xeon).", "TASK Fermi surface, in the DFT code (3 atoms): 11 s on 16 vCPUs (AMD EPYC 9755).", "HSE06 Fermi surface, in the DFT code (3 atoms): 12 s on 16 vCPUs (Intel Xeon)."]}